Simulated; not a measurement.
{"material": "I4₁/a SrAu₂O₄(110) on P6₃/mmc BN(0001)", "family": "junctions of semiconductors and insulators", "design": {"substrate": "BN", "film": "SrAu2O4", "fit": 1}, "method": "One abrupt interface between two stoichiometric slabs in vacuum, at 0 K, with the film strained to the substrate. Indices are on the axes of each space group's standard setting. Each crystal was relaxed beforehand in r²SCAN+rVV10 in VASP. The learned potential PET-MAD ranked its faces and endings, and with D3 chose the arrangement, and but for magnetic metals and some other magnets set the film's thinning and inner displacements and each slab's far face, which DFT holds as they are. r²SCAN+rVV10 in our DFT code (PAW, 480 eV, dipole correction) relaxed up to 6 Å on each side of the interface, and the same atoms of each slab alone, for up to three pairs of endings. The values are those of the pair with the highest work of separation less the cost of its two cuts, which is the potential's less what the bare slabs gain in DFT. Band edges are those of the unstrained bulk crystals in HSE06, plus any spin–orbit shift from r²SCAN in VASP, lined up by the atoms' potentials in each slab's middle, and followed to the interface along any field there.", "check_against_measurements": {"summary": "The valence offsets were compared with published measurements on 103 pairs, whatever face was measured, and the conduction offsets on 40, many of them derived from measured gaps. They were 0.91 and 0.93 eV off (root mean square). Half of the valence offsets were within 0.38 eV, but 19 missed by over 1 eV, and the worst by 3.9 eV. Sorted afterwards, those with a face that is said to be made neutral by a partly filled plane, or with a warning of a field, did no better than predicting no change, and those with a gap of over 6 eV were about 1.2 eV off. The work and the dipole are unchecked. About a fifth of the library was added after this comparison: most of its magnets, ordered alloys and semimetals, every crystal of over 24 atoms, and those with Pr, Nd or a noble gas.", "properties": {"valence offset": {"bar": "missed, with a mean error in a change of 0.92 eV, against a bar of 0.35 and 1.76 for predicting no change", "least_change_taken_as_resolved": "0.95 eV"}, "conduction offset": {"bar": "missed, with a mean error in a change of 0.70 eV, against a bar of 0.35 and 1.42 for predicting no change", "least_change_taken_as_resolved": "0.95 eV"}}}, "known_limit": "Our DFT code often warns that a k-mesh, which is shifted off Γ, lacks the crystal's symmetry. For 107 bulk crystals with that warning, the HSE06 gaps were within 0.1 eV of VASP's. Its effect on the slabs is untested.", "warnings": ["Nothing tests how far the two crystals would react in time, or whether this interface could be grown. Other faces, endings or oxygen contents can give very different values."], "caution": "Some of these results are doubtful; see the notes after them.", "substrate": {"formula": "BN", "space_group": "P6_3/mmc", "lattice_lengths_A": [2.502, 2.502, 6.471], "face": "(0001)", "cells_in_the_ending": 1, "outer_planes_before_relaxing": "BN, BN at 3.2 Å", "on_the_relaxed_bare_face": "each element's outermost atom lies at a depth of 0.0 Å for B and 0.0 Å for N", "hse06_gap_eV": 5.52, "r2scan_rvv10_gap_without_spin_orbit_coupling_eV": 4.72, "spin_orbit_coupling_included": false, "bare_ionisation_energy_eV": 6.59, "bare_electron_affinity_eV": 1.07}, "film": {"formula": "SrAu2O4", "space_group": "I4_1/a", "lattice_lengths_A": [6.176, 6.176, 10.201], "face": "(110)", "cells_in_the_ending": 1, "outer_planes_before_relaxing": "Au, O₂ at 0.7 Å, SrO at 1.2 Å, O at 1.7 Å (the cut goes through a plane of Au₂, and leaves it partly filled, with Au)", "on_the_relaxed_bare_face": "each element's outermost atom lies at a depth of 0.0 Å for Au, 0.1 Å for O and 0.8 Å for Sr", "note": "The lattice lengths are the unstrained crystal's, and the bare levels the strained film's.", "hse06_gap_eV": 3.13, "r2scan_rvv10_gap_without_spin_orbit_coupling_eV": 1.93, "spin_orbit_coupling_included": true, "bare_ionisation_energy_eV": 6.55, "bare_electron_affinity_eV": 3.42}, "fit": "1 cell of SrAu₂O₄(110) on 8 of BN(0001), with [1-11] along [5-4-10], in 43.4 Å² and 159 atoms; the film is strained by −0.8% and −1.9% in the plane and +1.7% along its normal", "values": {"valence_offset_eV": 0.1, "conduction_offset_eV": -2.29, "work_of_separation_J_per_m2": 0.46, "shortest_distance_across_A": 1.51, "interface_dipole_eV": 0.06, "alignment": "between types I and II, as the two valence edges are nearly level"}, "standard_errors": {}, "definitions": {"valence_offset_eV": "The film's valence edge less the substrate's.", "conduction_offset_eV": "The film's conduction edge less the substrate's.", "work_of_separation_J_per_m2": "The energy to part the interface into two relaxed slabs, with the film still strained.", "shortest_distance_across_A": "The shortest distance between an atom of the substrate and one of the film.", "interface_dipole_eV": "How far joining raises the film's levels against the substrate's, from where a common vacuum level puts them."}, "search": ["the learned potential PET-MAD, with D3's dispersion, relaxed 32 placings, and has a work of separation of 0.59 J/m² for this one", "BN ends, before relaxing and in one cell of its face, in BN, BN at 3.2 Å", "SrAu₂O₄ ends, before relaxing and in one cell of its face, in Au, O₂ at 0.7 Å, SrO at 1.2 Å, O at 1.7 Å (the cut goes through a plane of Au₂, and leaves it partly filled, with Au)"], "other_endings": [], "bonding": "shortest distance across 1.51 Å (O–B, the film's atom first); contacts within 1.17 times their covalent radii and 0.7 Å of both atoms' shortest: O–B 2.3 per nm² at 1.51 Å, Au–N 2.3 per nm² at 2.16 Å, Au–B 2.3 per nm² at 2.54 Å, Sr–B 2.3 per nm² at 3.08 Å", "structure": {"cell_A": [[-1.251, 6.501, 0.0], [-6.256, -2.167, 0.0], [0.0, 0.0, 51.2]], "symbols": "B N B N B N B N B N B N B N B N B N B N B N B N B N B N B N B N B N B N B N B N B N B N B N B N B N B N B N B N B N B N B N B N B N B N B N B N B N B N B N B N B N B N B N B N B N B N B N B N Au O O Sr O O Au Au O O Sr O O Au Au O O Sr O O Au Au O O Sr O O Au Au O O Sr O O Au Au O O Sr O O Au Au O O Sr O O Au Au O O Sr O O Au Au O O Sr O O Au", "substrate_atoms": 96, "positions_from_the_learned_potential_A": [[-4.99, 1.44, 6.63], [-3.74, 0.72, 6.63], [-3.76, 0.71, 9.95], [-5.01, 1.44, 9.95], [-5.0, 1.44, 13.32], [-3.75, 0.72, 13.32], [-3.75, 0.72, 16.56], [-5.0, 1.44, 16.56], [-5.02, 1.46, 19.91], [-3.77, 0.74, 19.9], [-3.83, 0.72, 23.17], [-5.08, 1.45, 23.25], [-6.24, 3.61, 6.63], [-4.99, 2.89, 6.63], [-5.01, 2.88, 9.95], [-6.27, 3.6, 9.95], [-6.26, 3.61, 13.32], [-5.0, 2.89, 13.32], [-5.0, 2.89, 16.56], [-6.26, 3.61, 16.56], [-6.28, 3.63, 19.92], [-5.02, 2.9, 19.91], [-5.1, 2.9, 23.32], [-6.33, 3.61, 23.47], [-2.49, 1.44, 6.63], [-1.23, 0.72, 6.63], [-1.26, 0.71, 9.95], [-2.51, 1.44, 9.95], [-2.5, 1.44, 13.32], [-1.25, 0.72, 13.32], [-1.25, 0.72, 16.56], [-2.5, 1.44, 16.56], [-2.52, 1.46, 19.91], [-1.27, 0.74, 19.91], [-1.35, 0.73, 23.22], [-2.58, 1.46, 22.99], [-3.74, 3.61, 6.63], [-2.49, 2.89, 6.63], [-2.51, 2.88, 9.95], [-3.76, 3.6, 9.95], [-3.75, 3.61, 13.32], [-2.5, 2.89, 13.32], [-2.5, 2.89, 16.56], [-3.75, 3.61, 16.56], [-3.77, 3.62, 19.91], [-2.52, 2.9, 19.9], [-2.58, 2.9, 23.1], [-3.83, 3.63, 23.26], [-3.74, -0.72, 6.63], [-3.74, 5.06, 6.63], [-3.76, 5.05, 9.95], [-3.76, -0.73, 9.95], [-3.75, -0.72, 13.32], [-3.75, 5.06, 13.32], [-3.75, 5.06, 16.56], [-3.75, -0.72, 16.56], [-3.77, -0.71, 19.92], [-3.77, 5.07, 19.91], [-3.85, 5.09, 23.16], [-3.83, -0.71, 23.22], [-6.24, -0.72, 6.63], [-4.99, -1.44, 6.63], [-5.01, -1.45, 9.95], [-6.27, -0.73, 9.95], [-6.26, -0.72, 13.32], [-5.0, -1.44, 13.32], [-5.0, -1.44, 16.56], [-6.26, -0.72, 16.56], [-6.27, -0.71, 19.91], [-5.02, -1.43, 19.91], [-5.0, -1.42, 23.96], [-6.39, -0.7, 23.6], [-1.23, 3.61, 6.63], [-6.24, 0.72, 6.63], [-6.27, 0.71, 9.95], [-1.26, 3.6, 9.95], [-1.25, 3.61, 13.32], [-6.26, 0.72, 13.32], [-6.26, 0.72, 16.56], [-1.25, 3.61, 16.56], [-1.27, 3.63, 19.91], [-6.27, 0.74, 19.91], [-6.33, 0.75, 23.31], [-1.33, 3.64, 23.13], [-2.49, 5.78, 6.63], [-1.23, 5.06, 6.63], [-1.26, 5.05, 9.95], [-2.51, 5.77, 9.95], [-2.5, 5.78, 13.32], [-1.25, 5.06, 13.32], [-1.25, 5.06, 16.56], [-2.5, 5.78, 16.56], [-2.52, 5.79, 19.91], [-1.27, 5.07, 19.91], [-1.3, 5.09, 23.27], [-2.58, 5.79, 23.17], [-6.6, 2.66, 44.46], [-1.39, 3.13, 44.35], [-5.75, 4.52, 44.57], [-3.39, 4.48, 43.81], [-2.44, 0.51, 43.66], [-4.54, -1.42, 43.19], [-4.26, 0.61, 42.86], [-1.13, 1.81, 42.84], [-4.08, 2.52, 42.29], [-6.04, 0.78, 41.93], [-6.47, 3.28, 41.51], [-2.61, 4.54, 41.39], [-0.87, 0.65, 41.19], [-2.42, -0.47, 40.59], [-3.05, 2.77, 40.57], [-5.23, 4.91, 40.01], [-3.49, 1.0, 39.75], [-5.89, 0.04, 39.45], [-6.27, 2.59, 39.15], [-2.03, 3.02, 38.85], [-1.83, 4.94, 38.33], [-4.95, 3.85, 38.33], [-0.38, 0.36, 37.8], [-3.64, 5.11, 37.5], [-2.76, 1.14, 37.22], [-5.14, 0.2, 36.93], [-4.64, 2.81, 36.64], [-6.2, 1.69, 36.11], [-5.58, -1.56, 36.11], [-1.51, 2.72, 35.58], [-7.27, 3.17, 35.29], [-3.39, 4.39, 35.0], [-2.52, 0.43, 34.71], [-4.53, -1.32, 34.41], [-4.33, 0.6, 33.89], [-1.2, 1.69, 33.89], [-4.13, 2.52, 33.36], [-6.15, 0.78, 33.06], [-6.51, 3.31, 32.78], [-2.64, 4.54, 32.49], [-0.89, 0.65, 32.2], [-2.45, -0.48, 31.67], [-3.08, 2.77, 31.67], [-5.26, 4.89, 31.14], [-3.52, 1.0, 30.85], [-5.91, 0.06, 30.53], [-6.26, 2.6, 30.24], [-2.03, 3.06, 29.99], [-1.82, 4.97, 29.44], [-4.96, 3.88, 29.43], [-0.33, 0.38, 28.88], [-3.65, 5.17, 28.65], [-2.85, 1.18, 28.35], [-5.17, 0.25, 28.0], [-4.66, 2.9, 27.67], [-6.25, 1.77, 27.25], [-5.6, -1.54, 27.13], [-1.71, 2.95, 27.05], [-1.09, 5.37, 26.42], [-3.51, 4.7, 26.2], [-2.45, 0.6, 25.96], [-4.61, -1.25, 25.38], [-1.11, 2.0, 25.45]], "relaxed_positions_A": [[-4.99, 1.44, 6.63], [-3.74, 0.72, 6.63], [-3.76, 0.71, 9.95], [-5.01, 1.44, 9.95], [-5.0, 1.44, 13.32], [-3.75, 0.72, 13.32], [-3.75, 0.72, 16.56], [-5.0, 1.44, 16.56], [-5.03, 1.46, 19.89], [-3.78, 0.73, 19.88], [-3.83, 0.7, 23.13], [-5.09, 1.44, 23.21], [-6.24, 3.61, 6.63], [-4.99, 2.89, 6.63], [-5.01, 2.88, 9.95], [-6.27, 3.6, 9.95], [-6.26, 3.61, 13.32], [-5.0, 2.89, 13.32], [-5.0, 2.89, 16.56], [-6.26, 3.61, 16.56], [-6.28, 3.63, 19.89], [-5.03, 2.9, 19.89], [-5.11, 2.89, 23.29], [-6.33, 3.6, 23.46], [-2.49, 1.44, 6.63], [-1.23, 0.72, 6.63], [-1.26, 0.71, 9.95], [-2.51, 1.44, 9.95], [-2.5, 1.44, 13.32], [-1.25, 0.72, 13.32], [-1.25, 0.72, 16.56], [-2.5, 1.44, 16.56], [-2.53, 1.46, 19.88], [-1.28, 0.74, 19.88], [-1.35, 0.71, 23.17], [-2.59, 1.44, 22.96], [-3.74, 3.61, 6.63], [-2.49, 2.89, 6.63], [-2.51, 2.88, 9.95], [-3.76, 3.6, 9.95], [-3.75, 3.61, 13.32], [-2.5, 2.89, 13.32], [-2.5, 2.89, 16.56], [-3.75, 3.61, 16.56], [-3.78, 3.63, 19.88], [-2.53, 2.91, 19.88], [-2.59, 2.89, 23.07], [-3.83, 3.61, 23.23], [-3.74, -0.72, 6.63], [-3.74, 5.06, 6.63], [-3.76, 5.05, 9.95], [-3.76, -0.73, 9.95], [-3.75, -0.72, 13.32], [-3.75, 5.06, 13.32], [-3.75, 5.06, 16.56], [-3.75, -0.72, 16.56], [-3.78, -0.71, 19.89], [-3.78, 5.07, 19.89], [-3.85, 5.07, 23.13], [-3.83, -0.72, 23.21], [-6.24, -0.72, 6.63], [-4.99, -1.44, 6.63], [-5.01, -1.45, 9.95], [-6.27, -0.73, 9.95], [-6.26, -0.72, 13.32], [-5.0, -1.44, 13.32], [-5.0, -1.44, 16.56], [-6.26, -0.72, 16.56], [-6.28, -0.71, 19.88], [-5.03, -1.43, 19.88], [-5.0, -1.44, 23.93], [-6.39, -0.72, 23.57], [-1.23, 3.61, 6.63], [-6.24, 0.72, 6.63], [-6.27, 0.71, 9.95], [-1.26, 3.6, 9.95], [-1.25, 3.61, 13.32], [-6.26, 0.72, 13.32], [-6.26, 0.72, 16.56], [-1.25, 3.61, 16.56], [-1.28, 3.63, 19.89], [-6.28, 0.74, 19.89], [-6.33, 0.73, 23.25], [-1.33, 3.62, 23.11], [-2.49, 5.78, 6.63], [-1.23, 5.06, 6.63], [-1.26, 5.05, 9.95], [-2.51, 5.77, 9.95], [-2.5, 5.78, 13.32], [-1.25, 5.06, 13.32], [-1.25, 5.06, 16.56], [-2.5, 5.78, 16.56], [-2.53, 5.79, 19.89], [-1.28, 5.07, 19.89], [-1.3, 5.08, 23.23], [-2.58, 5.78, 23.14], [-6.6, 2.68, 44.43], [-1.39, 3.14, 44.32], [-5.75, 4.54, 44.54], [-3.39, 4.5, 43.78], [-2.44, 0.53, 43.63], [-4.54, -1.41, 43.16], [-4.26, 0.63, 42.83], [-1.13, 1.83, 42.81], [-4.08, 2.53, 42.26], [-6.04, 0.8, 41.9], [-6.47, 3.3, 41.48], [-2.61, 4.56, 41.36], [-0.87, 0.66, 41.16], [-2.42, -0.45, 40.56], [-3.05, 2.78, 40.54], [-5.24, 4.93, 39.98], [-3.49, 1.02, 39.72], [-5.89, 0.06, 39.42], [-6.27, 2.61, 39.12], [-2.03, 3.04, 38.82], [-1.83, 4.95, 38.3], [-4.96, 3.87, 38.3], [-0.38, 0.37, 37.77], [-3.64, 5.13, 37.47], [-2.76, 1.16, 37.19], [-5.14, 0.22, 36.9], [-4.64, 2.83, 36.6], [-6.21, 1.7, 36.08], [-5.58, -1.55, 36.08], [-1.51, 2.74, 35.55], [-7.27, 3.18, 35.26], [-3.39, 4.41, 34.97], [-2.52, 0.44, 34.68], [-4.53, -1.3, 34.38], [-4.33, 0.62, 33.86], [-1.2, 1.7, 33.86], [-4.13, 2.54, 33.33], [-6.15, 0.8, 33.03], [-6.52, 3.33, 32.75], [-2.64, 4.56, 32.46], [-0.89, 0.66, 32.17], [-2.45, -0.46, 31.64], [-3.08, 2.79, 31.64], [-5.27, 4.91, 31.11], [-3.52, 1.02, 30.82], [-5.9, 0.08, 30.51], [-6.26, 2.62, 30.22], [-2.03, 3.07, 29.97], [-1.83, 4.99, 29.43], [-4.96, 3.9, 29.41], [-0.34, 0.4, 28.87], [-3.65, 5.18, 28.63], [-2.82, 1.19, 28.35], [-5.14, 0.26, 27.97], [-4.65, 2.9, 27.67], [-6.23, 1.78, 27.25], [-5.6, -1.53, 27.13], [-1.69, 2.95, 27.03], [-1.09, 5.37, 26.45], [-3.5, 4.69, 26.16], [-2.38, 0.61, 25.91], [-4.62, -1.25, 25.37], [-1.1, 2.04, 25.41]], "largest_force_eV_per_A": 0.077}, "notes_on_the_results": {"warnings": ["Alone, the slab of SrAu₂O₄ has states deep in its gap, as a face that isn't fully reconstructed does. Its bare levels, the dipole and the work may therefore be far from a real surface's, and so may the line-up where the crystals hardly bond."]}, "run_times": ["structure search with the learned potential PET-MAD and D3 (159 atoms): 745 s on 16 vCPUs (AMD EPYC).", "r²SCAN+rVV10 potentials and edges of a bulk crystal in our DFT code, 2 runs (4 to 14 atoms): 3 to 7 s each on 16 vCPUs (AMD EPYC).", "HSE06 band edges of a bulk crystal in our DFT code, 2 runs (4 to 14 atoms): 4 to 14 s each on 16 vCPUs (AMD EPYC).", "r²SCAN+rVV10 relaxation of a slab in our DFT code, 3 runs (63 to 159 atoms): 44 to 519 s each on 16 vCPUs (AMD EPYC, Intel Xeon).", "r²SCAN+rVV10 single point of a slab in our DFT code, 3 runs (63 to 159 atoms): 25 to 261 s each on 16 vCPUs (AMD EPYC, Intel Xeon)."]}